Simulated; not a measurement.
{"formula": "ScTiRh6", "space_group": "P4/mmm", "property": "orbital make-up of the electronic states", "method": {"name": "r²SCAN, with Löwdin's projections of the states", "program": "our DFT code", "known_error": "In our tests on 61 crystals, our DFT code and VASP agreed within 0.05 eV on a centre and 1 point on a share nine times in ten, but another choice of orbitals often changes a share by 10 to 60% of itself, and typically moves a centre by 0.1 eV, or by 0.3 for an early metal's d and 0.7 for a metal's p."}, "notes": ["Our DFT code projects the states on free atoms' orbitals, made orthogonal by Löwdin's method, and our own script averages over energy, so counts and shares are approximate.", "A shell's centre is the mean energy of the middle 80% of its filled states, over all its element's atoms, and its marks are the means around their 10% and 90% points. Its count includes its share of the bonds, so a formally empty shell has one too.", "Energies are from the Fermi level, and states are counted down to −12 eV, or −17 for Sc 3d and Ti 3d. A shell may have gaps between its marks, so its centre is a mean and needn't be a level. Weight in a distant band can pull a mark far out, and the centre too.", "Densities of states are of both spins, and are converged to about 5%, except beside narrow peaks and in dips. Those at the Fermi level are averaged over about 0.1 eV, so beside a steep edge they take in its tail.", "The rest of the states lies in shells that aren't named, such as most elements' outer s, or in no orbital, as between the atoms. Most metals' empty p shells aren't projected on, so their neighbours' counts and shares take in part of that weight.", "The d shell of Sc is wide enough to take in part of the neighbours' states, so its weight in the filled states and at the Fermi level can be too high."], "structure": {"cell": {"a": 3.859, "c": 7.723}, "sites": [["Sc", "1a", 0, 0, 0], ["Ti", "1b", 0, 0, 0.5], ["Rh", "1c", 0.5, 0.5, 0], ["Rh", "1d", 0.5, 0.5, 0.5], ["Rh", "4i", 0, 0.5, 0.2594]], "relaxed_in": "r²SCAN", "starting_structure": "a guess, made by putting other elements into another crystal's structure, and relaxing or resizing it with learned potentials"}, "values": {"filled_shells": {"Sc 3d": {"electrons_per_atom": 1.8, "centre_eV": -2.52, "lower_mark_eV": -4.6, "upper_mark_eV": -0.5}, "Ti 3d": {"electrons_per_atom": 2.7, "centre_eV": -2.53, "lower_mark_eV": -4.8, "upper_mark_eV": -0.5}, "Rh 4d": {"electrons_per_atom": 8.3, "centre_eV": -2.71, "lower_mark_eV": -4.7, "upper_mark_eV": -0.8}}, "states_at_the_fermi_level_per_eV_per_atom": 0.91, "mean_states_per_eV_per_atom_in_ranges_from_the_fermi_level": {"−1.5 to 0 eV": 1.26, "−0.3 to 0 eV": 0.89, "0 to 0.3 eV": 0.86, "0 to 1.5 eV": 0.57}, "shares_at_the_fermi_level_percent": {"Rh 4d": 63, "Ti 3d": 11, "Sc 3d": 7, "the rest": 19}, "states_at_the_fermi_level_per_eV_per_atom_of_its_element": {"Sc 3d": 0.52, "Ti 3d": 0.78, "Rh 4d": 0.77}}, "ground_state": {"method": "r²SCAN", "program": "our DFT code", "energy_above_hull_meV_per_atom": 1, "magnetic_order": "none"}, "notes_on_the_results": {"notes": ["Within 1.5 eV of the Fermi level the density of states, per eV and atom and averaged over about 0.1 eV, is highest (1.94) at −1.00 eV. Within 1.5 eV of the Fermi level it is lowest (0.095) at +1.40 eV."]}, "run_times": {"this_property": ["Our DFT code, r²SCAN single point with density of states (8 atoms, 405 k-points, 2,601-point k-mesh for the density of states): 13 s on 16 vCPUs (AMD EPYC)."]}}